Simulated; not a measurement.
{"formula": "V10Mn", "space_group": "C2/m", "property": "surface energy and work function", "of": {"face": "(4 0 1)", "termination": "half a plane of Mn, with V at 0.27 Å beneath it as cut"}, "method": {"name": "r²SCAN on a slab", "program": "dft"}, "notes": ["The cut leaves half of one plane on each side, and a face that ends in a whole plane can have very different values.", "The cut breaks 57.7 V–V (2.54 to 2.98 Å) and 13.9 V–Mn (2.54 to 2.99 Å) bonds per nm², for the two new faces together.", "The slab is bare and stoichiometric. A learned potential (PET-OMat) chose its cut and starting positions, from which r²SCAN relaxed it.", "The remaining notes are on the crystal's structure and ground state.", "r²SCAN can give a metal moments that are too large, or that the real one lacks, and can choose the wrong order."], "caution": "Some of these results are doubtful; see the notes after them.", "values": {"surface_energy_J_per_m2": null, "work_function_eV": null}, "structure": {"cell": {"a": 13.864, "b": 4.174, "c": 5.014, "beta": 88.5}, "sites": [["V", "4i", 0.0909, 0, 0.4536], ["V", "4i", 0.1815, 0, 0.913], ["V", "4i", 0.2724, 0, 0.3633], ["V", "4i", 0.3634, 0, 0.8137], ["V", "4i", 0.4554, 0, 0.2712], ["Mn", "2a", 0, 0, 0]], "relaxed_in": "r²SCAN", "starting_structure": "a guess, made by putting other elements into another crystal's structure, and relaxing or resizing it with learned potentials", "slab": {"atoms": 88, "thickness_A": 11.5, "surface_cell": {"a": 4.17, "b": 24.08, "gamma": 90.0}}}, "ground_state": {"method": "r²SCAN", "program": "dft", "energy_above_hull_meV_per_atom": 9, "magnetic_order": "antiferromagnetic"}, "notes_on_the_results": {"notes": ["The slab, or the cell that it's set against, may not have kept the crystal's state of spins and orbitals. So its figures are unreliable, and none is given as a value."], "on_the_method": {"known_error": "None applies, since it gives no value."}}, "run_times": {"this_property": ["The learned potential PET-OMat, first guess at the structure, which DFT may not use (22 atoms): 11 s on 4 vCPUs (AMD EPYC).", "The learned potential PET-OMat, screening and relaxations of candidate slabs, 3 runs (at most 96 atoms): from 37 s (1 face) to 3.0 min (13 faces) on 16 vCPUs, summing to 4.4 min.", "r²SCAN relaxation in a fixed cell, 4 runs (spin-polarised, cell with vacuum): from 4.6 min (66 atoms, 27 k-points, 10 steps) to 34 min (88 atoms, 18 k-points, 9 steps) on 16 vCPUs, summing to 75 min.", "r²SCAN single point, 7 runs (spin-polarised): from 77 s (22 atoms, 704 k-points) to 11 min (66 atoms, 52 k-points, cell with vacuum) on 16 vCPUs, summing to 42 min.", "Together these used 32 vCPU-hours.", "These runs were for 4 cuts of its faces together."]}}